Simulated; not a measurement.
{"material": "Cc Cu₂SiS₃(010) on P-3m1 SrMg₂As₂(0001)", "family": "junctions of semiconductors and insulators", "design": {"substrate": "SrMg2As2", "film": "Cu2SiS3", "fit": 1}, "method": "One abrupt interface between two stoichiometric slabs in vacuum, at 0 K, with the film strained to the substrate. Indices are on the axes of each space group's standard setting. Each crystal was relaxed beforehand in r²SCAN+rVV10 in VASP. The learned potential PET-MAD ranked its faces and endings, and with D3 chose the arrangement, and but for magnetic metals and some other magnets set the film's thinning and inner displacements and each slab's far face, which DFT holds as they are. r²SCAN+rVV10 in our DFT code (PAW, 480 eV, dipole correction) relaxed up to 6 Å on each side of the interface, and the same atoms of each slab alone, for up to three pairs of endings. The values are those of the pair with the highest work of separation less the cost of its two cuts, which is the potential's less what the bare slabs gain in DFT. Band edges are those of the unstrained bulk crystals in HSE06, plus any spin–orbit shift from r²SCAN in VASP, lined up by the atoms' potentials in each slab's middle, and followed to the interface along any field there.", "check_against_measurements": {"summary": "The valence offsets were compared with published measurements on 103 pairs, whatever face was measured, and the conduction offsets on 40, many of them derived from measured gaps. They were 0.91 and 0.93 eV off (root mean square). Half of the valence offsets were within 0.38 eV, but 19 missed by over 1 eV, and the worst by 3.9 eV. Sorted afterwards, those with a face that is said to be made neutral by a partly filled plane, or with a warning of a field, did no better than predicting no change, and those with a gap of over 6 eV were about 1.2 eV off. The work and the dipole are unchecked. About a fifth of the library was added after this comparison: most of its magnets, ordered alloys and semimetals, every crystal of over 24 atoms, and those with Pr, Nd or a noble gas.", "properties": {"valence offset": {"bar": "missed, with a mean error in a change of 0.92 eV, against a bar of 0.35 and 1.76 for predicting no change", "least_change_taken_as_resolved": "0.95 eV"}, "conduction offset": {"bar": "missed, with a mean error in a change of 0.70 eV, against a bar of 0.35 and 1.42 for predicting no change", "least_change_taken_as_resolved": "0.95 eV"}}}, "known_limit": "Our DFT code often warns that a k-mesh, which is shifted off Γ, lacks the crystal's symmetry. For 107 bulk crystals with that warning, the HSE06 gaps were within 0.1 eV of VASP's. Its effect on the slabs is untested.", "warnings": ["Nothing tests how far the two crystals would react in time, or whether this interface could be grown. Other faces, endings or oxygen contents can give very different values."], "substrate": {"formula": "SrMg2As2", "space_group": "P-3m1", "lattice_lengths_A": [4.402, 4.402, 7.389], "face": "(0001)", "cells_in_the_ending": 1, "outer_planes_before_relaxing": "Mg, As at 0.8 Å, Sr at 2.7 Å", "on_the_relaxed_bare_face": "each element's outermost atom lies at a depth of 0.0 Å for Mg, 0.6 Å for As and 2.6 Å for Sr", "hse06_gap_eV": 1.86, "r2scan_rvv10_gap_without_spin_orbit_coupling_eV": 1.7, "spin_orbit_coupling_included": true, "bare_ionisation_energy_eV": 4.19, "bare_electron_affinity_eV": 2.33}, "film": {"formula": "Cu2SiS3", "space_group": "Cc", "lattice_lengths_A": [6.284, 11.067, 6.266], "face": "(010)", "cells_in_the_ending": 1, "outer_planes_before_relaxing": "CuSiS₂, Cu₂S₂ at 1.9 Å", "on_the_relaxed_bare_face": "each element's outermost atom lies at a depth of 0.0 Å for S, 0.8 Å for Cu and 0.8 Å for Si", "note": "The lattice lengths are the unstrained crystal's, and the bare levels the strained film's.", "hse06_gap_eV": 2.51, "r2scan_rvv10_gap_without_spin_orbit_coupling_eV": 1.66, "spin_orbit_coupling_included": true, "bare_ionisation_energy_eV": 6.05, "bare_electron_affinity_eV": 3.54}, "fit": "3 cells of Cu₂SiS₃(010) on 7 of SrMg₂As₂(0001), with [101] along [1-100], in 117.5 Å² and 249 atoms; the film is strained by +3.8% and +0.9% in the plane and −1.4% along its normal", "values": {"valence_offset_eV": 0.09, "conduction_offset_eV": 0.73, "work_of_separation_J_per_m2": 0.87, "shortest_distance_across_A": 2.37, "interface_dipole_eV": 1.95, "alignment": "between types I and II, as the two valence edges are nearly level"}, "standard_errors": {}, "definitions": {"valence_offset_eV": "The film's valence edge less the substrate's.", "conduction_offset_eV": "The film's conduction edge less the substrate's.", "work_of_separation_J_per_m2": "The energy to part the interface into two relaxed slabs, with the film still strained.", "shortest_distance_across_A": "The shortest distance between an atom of the substrate and one of the film.", "interface_dipole_eV": "How far joining raises the film's levels against the substrate's, from where a common vacuum level puts them."}, "search": ["the learned potential PET-MAD, with D3's dispersion, relaxed 32 placings, and has a work of separation of 0.95 J/m² for this one", "SrMg₂As₂ ends, before relaxing and in one cell of its face, in Mg, As at 0.8 Å, Sr at 2.7 Å", "Cu₂SiS₃ ends, before relaxing and in one cell of its face, in CuSiS₂, Cu₂S₂ at 1.9 Å"], "other_endings": [], "bonding": "shortest distance across 2.37 Å (S–Mg, the film's atom first); contacts within 1.17 times their covalent radii and 0.7 Å of both atoms' shortest: S–Mg 6.8 per nm² at 2.37–2.78 Å, Si–As 2.6 per nm² at 2.37–2.55 Å, Cu–As 1.7 per nm² at 2.49–2.57 Å, Cu–Mg 4.3 per nm² at 2.76–3.04 Å, Si–Mg 0.9 per nm² at 2.90 Å", "structure": {"cell_A": [[0.0, 7.624, 0.0], [-15.407, -3.812, 0.0], [0.0, 0.0, 56.0]], "symbols": "Mg As Sr As Mg Mg As Sr As Mg Mg As Sr As Mg Mg As Sr As Mg Mg As Sr As Mg Mg As Sr As Mg Mg As Sr As Mg Mg As Sr As Mg Mg As Sr As Mg Mg As Sr As Mg Mg As Sr As Mg Mg As Sr As Mg Mg As Sr As Mg Mg As Sr As Mg Mg As Sr As Mg Mg As Sr As Mg Mg As Sr As Mg Mg As Sr As Mg Mg As Sr As Mg Mg As Sr As Mg Mg As Sr As Mg S S Si Cu S Cu Cu S Cu Si S S S S Si Cu S Cu Cu S Cu Si S S S S Si Cu S Cu Cu S Cu Si S S S S Si Cu S Cu Cu S Cu Si S S S S Si Cu S Cu Cu S Cu Si S S S S Si Cu S Cu Cu S Cu Si S S S S Si Cu S Cu Cu S Cu Si S S S S Si Cu S Cu Cu S Cu Si S S S S Si Cu S Cu Cu S Cu Si S S S S Si Cu S Cu Cu S Cu Si S S S S Si Cu S Cu Cu S Cu Si S S S S Si Cu S Cu Cu S Cu Si S S", "substrate_atoms": 105, "positions_from_the_learned_potential_A": [[-11.01, 1.27, 6.9], [-13.21, 2.54, 7.49], [-13.2, 0.0, 9.5], [-11.0, 1.27, 11.42], [-13.21, 2.54, 12.22], [-11.0, 1.27, 14.12], [-13.21, 2.54, 14.93], [-13.21, 0.0, 16.87], [-11.0, 1.27, 18.81], [-13.21, 2.54, 19.61], [-11.0, 1.27, 21.51], [-13.2, 2.54, 22.31], [-13.22, -0.03, 24.22], [-11.2, 1.16, 26.21], [-14.1, 2.76, 27.52], [-6.61, 1.27, 6.9], [-8.81, 2.54, 7.49], [-8.8, 0.0, 9.5], [-6.6, 1.27, 11.42], [-8.8, 2.54, 12.22], [-6.6, 1.27, 14.12], [-8.8, 2.54, 14.93], [-8.8, 0.0, 16.87], [-6.6, 1.27, 18.81], [-8.8, 2.54, 19.61], [-6.6, 1.27, 21.51], [-8.83, 2.54, 22.36], [-8.8, 0.01, 24.28], [-6.73, 1.35, 26.1], [-8.98, 2.45, 27.14], [-8.81, 5.09, 6.9], [-11.01, -1.27, 7.49], [-11.0, 3.82, 9.5], [-8.8, 5.08, 11.42], [-11.0, -1.27, 12.22], [-8.8, 5.08, 14.12], [-11.0, -1.27, 14.93], [-11.0, 3.81, 16.87], [-8.8, 5.08, 18.81], [-11.0, -1.27, 19.61], [-8.8, 5.08, 21.51], [-11.0, -1.3, 22.36], [-11.12, 3.73, 24.31], [-8.45, 5.03, 26.67], [-10.8, -1.38, 26.97], [-2.21, 1.27, 6.9], [-4.4, 2.54, 7.49], [-4.4, 0.0, 9.5], [-2.2, 1.27, 11.42], [-4.4, 2.54, 12.22], [-2.2, 1.27, 14.12], [-4.4, 2.54, 14.93], [-4.4, 0.0, 16.87], [-2.2, 1.27, 18.81], [-4.4, 2.54, 19.61], [-2.2, 1.27, 21.51], [-4.4, 2.54, 22.3], [-4.38, 0.06, 24.17], [-2.37, 1.32, 26.45], [-4.66, 2.82, 26.99], [-4.41, 5.09, 6.9], [-6.61, -1.27, 7.49], [-6.6, 3.82, 9.5], [-4.4, 5.08, 11.42], [-6.6, -1.27, 12.22], [-4.4, 5.08, 14.12], [-6.6, -1.27, 14.93], [-6.6, 3.81, 16.87], [-4.4, 5.08, 18.81], [-6.6, -1.27, 19.61], [-4.4, 5.08, 21.51], [-6.62, -1.26, 22.32], [-6.6, 3.84, 24.22], [-4.29, 5.12, 25.85], [-6.23, -1.09, 26.69], [-13.21, -2.54, 6.9], [-0.0, 2.54, 7.49], [-15.41, -3.81, 9.5], [-13.21, -2.54, 11.42], [-0.0, 2.54, 12.22], [-13.21, -2.54, 14.12], [-0.0, 2.54, 14.93], [0.0, 0.0, 16.87], [-13.21, -2.54, 18.81], [-0.0, 2.54, 19.61], [-13.21, -2.54, 21.51], [-15.4, -1.29, 22.31], [-15.34, 3.81, 24.23], [-13.16, -2.62, 26.41], [-15.27, -1.08, 26.86], [-0.0, 5.09, 6.9], [-2.2, 6.36, 7.49], [-2.2, 3.82, 9.5], [-0.0, 5.08, 11.42], [-2.2, 6.35, 12.22], [-0.0, 5.08, 14.12], [-2.2, 6.35, 14.93], [-2.2, 3.81, 16.87], [-0.0, 5.08, 18.81], [-2.2, 6.35, 19.61], [-0.0, 5.08, 21.51], [-2.19, 6.38, 22.3], [-2.19, 3.82, 24.17], [-0.0, 5.1, 25.84], [-2.16, 6.22, 26.83], [-3.27, 1.01, 49.1], [-3.23, 5.1, 48.99], [-4.08, -0.75, 48.36], [-3.98, 3.03, 48.31], [-5.81, -0.76, 47.19], [-7.17, 4.97, 47.16], [-7.1, 1.19, 47.07], [-0.64, 6.91, 46.94], [-4.51, -0.7, 45.31], [-4.54, 2.94, 45.26], [-3.26, 1.26, 45.22], [-3.31, 4.86, 45.16], [-0.75, 6.78, 43.49], [-5.82, -0.65, 43.4], [-7.08, 1.04, 43.4], [-1.95, 1.23, 43.37], [-3.2, 5.0, 41.71], [-9.63, -0.7, 41.64], [-4.49, -0.7, 41.54], [-3.2, 1.19, 41.47], [-7.09, 1.23, 39.81], [-1.95, 1.04, 39.78], [-0.68, 6.98, 39.78], [-5.88, -0.84, 39.69], [-3.32, 1.07, 38.03], [-3.25, 5.07, 37.94], [-4.51, -0.86, 37.94], [-4.52, 3.13, 37.91], [-5.77, -0.71, 36.26], [-7.06, 5.02, 36.18], [-7.05, 1.2, 36.08], [-0.63, 6.91, 36.01], [-4.52, -0.68, 34.35], [-4.52, 2.95, 34.33], [-3.25, 1.26, 34.33], [-3.31, 4.88, 34.24], [-0.75, 6.8, 32.58], [-5.82, -0.65, 32.54], [-7.07, 1.03, 32.49], [-2.26, 1.61, 32.3], [-3.24, 5.02, 30.86], [-9.44, -0.71, 31.0], [-4.49, -0.72, 30.7], [-3.34, 1.19, 30.36], [-6.9, 1.18, 28.63], [-1.92, 1.26, 28.77], [-0.76, 7.04, 28.97], [-6.04, -0.93, 29.06], [-13.54, 1.01, 49.1], [-13.5, -2.53, 48.99], [-14.36, -0.75, 48.36], [-14.25, 3.03, 48.31], [-0.68, 3.06, 47.19], [-2.03, 1.16, 47.16], [-1.97, 5.0, 47.07], [-10.91, -0.72, 46.94], [-14.79, -0.7, 45.31], [-14.81, 2.94, 45.26], [-13.53, 1.26, 45.22], [-13.58, -2.76, 45.16], [-11.02, -0.84, 43.49], [-0.68, 3.17, 43.4], [-1.94, 4.85, 43.4], [-12.23, 1.23, 43.37], [-13.47, -2.62, 41.71], [-4.49, 3.11, 41.64], [-14.76, -0.7, 41.54], [-13.47, 1.19, 41.47], [-1.95, 5.04, 39.81], [-12.22, 1.04, 39.78], [-10.96, -0.65, 39.78], [-0.75, 2.97, 39.69], [-13.59, 1.07, 38.03], [-13.52, -2.55, 37.94], [-14.78, -0.86, 37.94], [-14.79, 3.13, 37.91], [-0.63, 3.1, 36.26], [-1.93, 1.2, 36.18], [-1.92, 5.01, 36.08], [-10.9, -0.71, 36.01], [-14.79, -0.68, 34.35], [-14.79, 2.95, 34.33], [-13.52, 1.26, 34.33], [-13.59, -2.75, 34.24], [-11.05, -0.86, 32.64], [-0.65, 3.22, 32.48], [-1.93, 4.89, 32.51], [-12.87, 1.62, 32.07], [-13.4, -2.55, 30.76], [-4.49, 3.13, 30.79], [-14.45, -0.49, 30.78], [-13.47, 1.36, 29.82], [-1.56, 4.97, 29.4], [-11.6, 1.18, 28.59], [-10.88, -0.68, 29.24], [-0.65, 2.95, 29.11], [-8.4, 4.82, 49.1], [-8.37, 1.29, 48.99], [-9.22, 3.06, 48.36], [-9.12, -0.78, 48.31], [-10.95, 3.06, 47.19], [-12.3, 1.16, 47.16], [-12.24, -2.62, 47.07], [-5.77, 3.09, 46.94], [-9.65, 3.12, 45.31], [-9.68, -0.87, 45.26], [-8.4, 5.07, 45.22], [-8.45, 1.05, 45.16], [-5.88, 2.97, 43.49], [-10.95, 3.17, 43.4], [-12.22, -2.77, 43.4], [-7.09, 5.04, 43.37], [-8.33, 1.19, 41.71], [-14.77, 3.11, 41.64], [-9.62, 3.11, 41.54], [-8.34, 5.01, 41.47], [-12.23, -2.59, 39.81], [-7.08, 4.86, 39.78], [-5.82, 3.17, 39.78], [-11.02, 2.97, 39.69], [-8.45, 4.88, 38.03], [-8.38, 1.26, 37.94], [-9.65, 2.95, 37.94], [-9.66, -0.68, 37.91], [-10.9, 3.1, 36.26], [-12.2, 1.2, 36.18], [-12.19, -2.61, 36.08], [-5.77, 3.1, 36.01], [-9.66, 3.13, 34.35], [-9.65, -0.86, 34.33], [-8.39, 5.07, 34.33], [-8.45, 1.06, 34.24], [-5.89, 2.97, 32.61], [-11.09, 3.07, 32.57], [-12.19, -2.77, 32.49], [-7.05, 5.04, 32.48], [-8.25, 1.18, 30.77], [-14.68, 3.17, 30.84], [-9.56, 3.01, 30.94], [-8.43, 4.93, 30.7], [-12.32, -2.88, 28.73], [-7.31, 4.97, 28.91], [-5.98, 3.26, 29.04], [-10.66, 3.05, 28.97]], "relaxed_positions_A": [[-11.01, 1.27, 6.9], [-13.21, 2.54, 7.49], [-13.2, 0.0, 9.5], [-11.0, 1.27, 11.42], [-13.21, 2.54, 12.22], [-11.0, 1.27, 14.12], [-13.21, 2.54, 14.93], [-13.21, 0.0, 16.87], [-11.0, 1.27, 18.81], [-13.21, 2.54, 19.61], [-11.0, 1.27, 21.51], [-13.2, 2.54, 22.3], [-13.22, -0.03, 24.24], [-11.17, 1.16, 26.21], [-14.09, 2.75, 27.54], [-6.61, 1.27, 6.9], [-8.81, 2.54, 7.49], [-8.8, 0.0, 9.5], [-6.6, 1.27, 11.42], [-8.8, 2.54, 12.22], [-6.6, 1.27, 14.12], [-8.8, 2.54, 14.93], [-8.8, 0.0, 16.87], [-6.6, 1.27, 18.81], [-8.8, 2.54, 19.61], [-6.6, 1.27, 21.51], [-8.83, 2.54, 22.34], [-8.79, 0.01, 24.28], [-6.74, 1.35, 26.08], [-8.95, 2.45, 27.18], [-8.81, 5.09, 6.9], [-11.01, -1.27, 7.49], [-11.0, 3.82, 9.5], [-8.8, 5.08, 11.42], [-11.0, -1.27, 12.22], [-8.8, 5.08, 14.12], [-11.0, -1.27, 14.93], [-11.0, 3.81, 16.87], [-8.8, 5.08, 18.81], [-11.0, -1.27, 19.61], [-8.8, 5.08, 21.51], [-11.0, -1.29, 22.36], [-11.11, 3.73, 24.32], [-8.44, 5.03, 26.67], [-10.79, -1.37, 26.97], [-2.21, 1.27, 6.9], [-4.4, 2.54, 7.49], [-4.4, 0.0, 9.5], [-2.2, 1.27, 11.42], [-4.4, 2.54, 12.22], [-2.2, 1.27, 14.12], [-4.4, 2.54, 14.93], [-4.4, 0.0, 16.87], [-2.2, 1.27, 18.81], [-4.4, 2.54, 19.61], [-2.2, 1.27, 21.51], [-4.4, 2.54, 22.29], [-4.39, 0.05, 24.19], [-2.38, 1.32, 26.45], [-4.67, 2.81, 27.0], [-4.41, 5.09, 6.9], [-6.61, -1.27, 7.49], [-6.6, 3.82, 9.5], [-4.4, 5.08, 11.42], [-6.6, -1.27, 12.22], [-4.4, 5.08, 14.12], [-6.6, -1.27, 14.93], [-6.6, 3.81, 16.87], [-4.4, 5.08, 18.81], [-6.6, -1.27, 19.61], [-4.4, 5.08, 21.51], [-6.62, -1.26, 22.31], [-6.6, 3.83, 24.24], [-4.29, 5.12, 25.85], [-6.23, -1.09, 26.72], [-13.21, -2.54, 6.9], [-0.0, 2.54, 7.49], [-15.41, -3.81, 9.5], [-13.21, -2.54, 11.42], [0.0, 2.54, 12.22], [-13.21, -2.54, 14.12], [0.0, 2.54, 14.93], [0.0, 0.0, 16.87], [-13.21, -2.54, 18.81], [0.0, 2.54, 19.61], [-13.21, -2.54, 21.51], [-15.4, -1.29, 22.3], [-15.36, 3.81, 24.24], [-13.16, -2.62, 26.4], [-15.26, -1.08, 26.89], [-0.0, 5.09, 6.9], [-2.2, 6.36, 7.49], [-2.2, 3.82, 9.5], [0.0, 5.08, 11.42], [-2.2, 6.35, 12.22], [0.0, 5.08, 14.12], [-2.2, 6.35, 14.93], [-2.2, 3.81, 16.87], [0.0, 5.08, 18.81], [-2.2, 6.35, 19.61], [0.0, 5.08, 21.51], [-2.19, 6.38, 22.29], [-2.19, 3.82, 24.18], [-0.0, 5.1, 25.86], [-2.17, 6.2, 26.88], [-3.28, 1.02, 49.13], [-3.24, 5.11, 49.02], [-4.1, -0.74, 48.39], [-4.0, 3.04, 48.34], [-5.82, -0.75, 47.22], [-7.18, 4.98, 47.19], [-7.11, 1.2, 47.09], [-0.65, 6.92, 46.97], [-4.53, -0.69, 45.33], [-4.55, 2.95, 45.29], [-3.27, 1.27, 45.25], [-3.32, 4.87, 45.18], [-0.76, 6.8, 43.51], [-5.83, -0.64, 43.42], [-7.09, 1.05, 43.42], [-1.97, 1.24, 43.39], [-3.21, 5.01, 41.74], [-9.64, -0.69, 41.67], [-4.5, -0.69, 41.56], [-3.21, 1.21, 41.49], [-7.1, 1.24, 39.84], [-1.96, 1.05, 39.81], [-0.7, 6.99, 39.81], [-5.89, -0.83, 39.72], [-3.33, 1.08, 38.06], [-3.26, 5.08, 37.97], [-4.53, -0.85, 37.97], [-4.54, 3.14, 37.94], [-5.78, -0.7, 36.28], [-7.07, 5.03, 36.21], [-7.07, 1.21, 36.11], [-0.65, 6.92, 36.04], [-4.53, -0.67, 34.38], [-4.53, 2.96, 34.35], [-3.26, 1.27, 34.35], [-3.33, 4.89, 34.26], [-0.76, 6.79, 32.6], [-5.83, -0.65, 32.56], [-7.1, 1.03, 32.5], [-2.23, 1.57, 32.34], [-3.24, 5.03, 30.88], [-9.46, -0.71, 30.98], [-4.46, -0.7, 30.75], [-3.33, 1.2, 30.39], [-6.93, 1.16, 28.64], [-1.92, 1.27, 28.78], [-0.76, 7.05, 28.98], [-6.0, -0.93, 29.07], [-13.55, 1.02, 49.13], [-13.51, -2.52, 49.02], [-14.37, -0.74, 48.39], [-14.27, 3.04, 48.34], [-0.69, 3.07, 47.22], [-2.05, 1.17, 47.19], [-1.98, 5.01, 47.09], [-10.92, -0.71, 46.97], [-14.8, -0.69, 45.33], [-14.82, 2.95, 45.29], [-13.55, 1.27, 45.25], [-13.59, -2.75, 45.18], [-11.03, -0.83, 43.51], [-0.69, 3.18, 43.42], [-1.96, 4.86, 43.42], [-12.24, 1.24, 43.39], [-13.48, -2.61, 41.74], [-4.51, 3.12, 41.67], [-14.77, -0.69, 41.56], [-13.48, 1.21, 41.49], [-1.97, 5.05, 39.84], [-12.23, 1.05, 39.81], [-10.97, -0.64, 39.81], [-0.76, 2.98, 39.72], [-13.6, 1.08, 38.06], [-13.53, -2.54, 37.97], [-14.8, -0.85, 37.97], [-14.81, 3.14, 37.94], [-0.64, 3.11, 36.28], [-1.94, 1.21, 36.21], [-1.93, 5.02, 36.11], [-10.92, -0.7, 36.04], [-14.81, -0.67, 34.38], [-14.8, 2.96, 34.35], [-13.54, 1.27, 34.35], [-13.6, -2.74, 34.26], [-11.06, -0.86, 32.65], [-0.65, 3.21, 32.5], [-1.94, 4.88, 32.54], [-12.84, 1.58, 32.09], [-13.42, -2.56, 30.78], [-4.49, 3.13, 30.8], [-14.46, -0.5, 30.8], [-13.46, 1.35, 29.85], [-1.55, 4.98, 29.45], [-11.6, 1.19, 28.59], [-10.9, -0.69, 29.24], [-0.65, 2.96, 29.12], [-8.41, 4.83, 49.13], [-8.38, 1.3, 49.02], [-9.23, 3.08, 48.39], [-9.13, -0.77, 48.34], [-10.96, 3.07, 47.22], [-12.32, 1.17, 47.19], [-12.25, -2.61, 47.09], [-5.79, 3.1, 46.97], [-9.66, 3.13, 45.33], [-9.69, -0.86, 45.29], [-8.41, 5.08, 45.25], [-8.46, 1.06, 45.18], [-5.9, 2.98, 43.51], [-10.96, 3.18, 43.42], [-12.23, -2.76, 43.42], [-7.1, 5.05, 43.39], [-8.35, 1.2, 41.74], [-14.78, 3.12, 41.67], [-9.63, 3.12, 41.56], [-8.35, 5.02, 41.49], [-12.24, -2.58, 39.84], [-7.1, 4.87, 39.81], [-5.83, 3.18, 39.81], [-11.03, 2.98, 39.72], [-8.46, 4.89, 38.06], [-8.4, 1.27, 37.97], [-9.66, 2.96, 37.97], [-9.67, -0.67, 37.94], [-10.91, 3.11, 36.28], [-12.21, 1.21, 36.21], [-12.2, -2.6, 36.11], [-5.78, 3.11, 36.04], [-9.67, 3.14, 34.38], [-9.66, -0.85, 34.35], [-8.4, 5.08, 34.35], [-8.46, 1.07, 34.26], [-5.89, 2.98, 32.62], [-11.09, 3.07, 32.59], [-12.2, -2.77, 32.52], [-7.05, 5.04, 32.51], [-8.27, 1.19, 30.77], [-14.7, 3.16, 30.83], [-9.57, 3.03, 30.94], [-8.41, 4.94, 30.72], [-12.32, -2.81, 28.75], [-7.27, 4.99, 28.94], [-5.97, 3.26, 29.05], [-10.67, 3.07, 28.97]], "largest_force_eV_per_A": 0.044}, "run_times": ["structure search with the learned potential PET-MAD and D3 (249 atoms): 382 s on 16 vCPUs (AMD EPYC).", "r²SCAN+rVV10 potentials and edges of a bulk crystal in our DFT code, 2 runs (5 to 12 atoms): 5 to 11 s each on 16 vCPUs (AMD EPYC).", "HSE06 band edges of a bulk crystal in our DFT code, 2 runs (5 to 12 atoms): 12 to 19 s each on 16 vCPUs (AMD EPYC).", "r²SCAN+rVV10 relaxation of a slab in our DFT code, 3 runs (105 to 249 atoms): 82 to 862 s each on 16 vCPUs (AMD EPYC, Intel Xeon).", "r²SCAN+rVV10 single point of a slab in our DFT code, 3 runs (105 to 249 atoms): 92 to 841 s each on 16 vCPUs (AMD EPYC, Intel Xeon)."]}